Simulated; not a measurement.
{"what": "One H atom of 5 eV hits a rearranged form of bare β-Si₃N₄(0001), along the normal, as an ion from a plasma would", "aimed_at": "a point 0.1 Å from the highest Si atom", "series": "Other records change one of the energy, the projectile, the angle, the aim and the surface.", "method": "Born–Oppenheimer dynamics on r²SCAN forces from plane-wave PAW DFT in VASP, at a cutoff of 400 eV, with the PAW files Si_GW, N_GW_new and H_GW, the Γ point, Gaussian smearing of 0.08 eV and no dipole correction. Our script moved the atoms by velocity Verlet, with a varying time step. The slab was relaxed in r²SCAN, to forces of 0.02 eV/Å, and starts at rest, with no thermal or zero-point motion. The H arrives as a neutral atom with 5 eV far from the surface, and stands for an ion that has been neutralised on its way in. It starts spin-polarised, and the total spin is free to change. The atoms at the slab's back are on weak springs, with friction and a mass of at least 16 daltons, so that they take up the shock as a deep solid would. Atoms over 4.9 Å to the side of the first contact have a weaker friction, which takes up what would have spread sideways, unless the projectile has touched them or they're off their sites. Spin-polarised states are tried as atoms come loose. They're also tried every 70 steps while a bond is broken. If a trial's state is lower, and the atom or group that gains the moment is loose, that gets the difference back as motion, having been pulled back by too high a state. Otherwise the difference is lost. Whatever comes clear of the slab is taken out of the cell, and its energy is corrected for the rest of its way by calculating it and the slab apart. The run ends 60 fs after the last atom had 1 eV or was on its way out, or at a limit of time or steps. It goes on for up to 510 fs after the hardest collision while a halogen, or a projectile heavier than He, is driven in and most of the energy is potential, since it may then rebound. If a bond has changed, an atom other than H is over 2 Å from its place, or the slab has gained or lost an atom, it's then relaxed with its back held, which is a sudden quench.", "surface": "The slab was cut from the bulk crystal, with five atomic planes. Its lowest layers are held at the bulk's places, and their cut bonds are capped with H. Its top was annealed with the learned potential PET-MAD-S 1.6, and r²SCAN+rVV10 then chose among several forms. This is the cleaved face, whose threefold Si and twofold N atoms have states in the gap. The crystal's own narrow channels run straight through the slab, to its held back. All that, and any count in its name, describes the surface as it was first made. A further search with nothing added, on learned potentials and then in DFT, found a rearranged form, which is the start here. Its energy against the first, in eV a cell, is -1.51 in r²SCAN+rVV10, -1.93 in RPBE and -1.71 in rev-vdW-DF2. Back bonds broken: 3 Si–N. New ones: 9 Si–N. Pairs of tetrahedra that share an edge, which may be unusually reactive: 9, against 0 at first. A real surface needn't have this form. The cell is Si₄₅N₆₀H₁₈, over 150 Å², and 7.5 Å thick. Here only 60 atoms count as its back, and the rest are free.", "known_errors": "This is one trajectory, and no yield or mean. The first collision changes smoothly with the aim and the energy, but what leaves and what damage stays can change wholly with a shift of a few tenths of an Å, as a real surface's vibrations would bring. The surface is undamaged, where one under a plasma is soon disordered. The electrons stay in their ground state, so an ion's neutralisation energy and any heating of the electrons are left out. Along the part of its path that lies no more than 1 Å outside the slab, Lindhard and Scharff's formula puts the projectile's loss to them at 0.2 eV (3% of its energy), which is only a rough guide for so slow an atom, and ignores the slab's gap, which should lessen it. The usual cells' sizes and frictions were tested with the learned potential NEP89 and a ZBL repulsion, on 780 impacts of Ar at 25 to 75 eV on 13 surfaces, against cells of about 800 to 1,500 atoms, which for the amorphous ones were wider but no deeper. The projectile's fate was the same in 97%, and the energy that it kept differed by a mean 0.4% of the impact's. Where either cell lost an atom off its top, both lost as many in about 70%. The counts of broken bonds differed by 28% of their mean. This sort of impact hasn't been checked against measurements.", "depths": "Depths count down from the host's top, which is the highest atom of its own elements in the slab at rest, outside any loose molecule, and are negative above that. Bonds are judged by distance.", "first_atoms_near_the_line_of_flight_in_r²SCAN": [{"atom": "Si", "depth_Å": 0.61, "off_the_line_by_Å": 0.1, "bonded_to": "4 N", "its_shortest_bond_Å": 1.68, "Bader_charge_e": 3.01}, {"atom": "N", "depth_Å": 0.0, "off_the_line_by_Å": 1.66, "bonded_to": "2 Si", "its_shortest_bond_Å": 1.63, "Bader_charge_e": -2.14}, {"atom": "N", "depth_Å": 0.46, "off_the_line_by_Å": 1.78, "bonded_to": "3 Si", "its_shortest_bond_Å": 1.74, "Bader_charge_e": -2.22}, {"atom": "N", "depth_Å": 0.78, "off_the_line_by_Å": 1.71, "bonded_to": "3 Si", "its_shortest_bond_Å": 1.73, "Bader_charge_e": -2.25}], "outcome_in_r²SCAN": "The H is reflected, and keeps 4.47 eV (89.5% of its energy). Nothing else leaves within 76 fs. No bond is left broken or new.", "the_trajectory_in_r²SCAN": {"fs": 76, "steps": 77, "the_projectile's_greatest_depth_Å": -0.4, "its_closest_approaches_Å": {"N": 1.73, "Si": 1.02}, "what_came_clear": [{"what": "H", "through": "the top", "clear_after_fs": 16, "kinetic_energy_far_away_eV": 4.47, "degrees_from_the_normal": 14, "turned_by_degrees": 166, "cost_of_the_rest_of_its_way_when_taken_out_eV": 0.04}], "greatest_kinetic_energy_of_one_of_the_slab's_atoms_eV": {"Si": {"in_the_trajectory": 0.39, "from_a_head-on_collision_of_two_free_atoms": 0.67}, "N": {"in_the_trajectory": 0.09, "from_a_head-on_collision_of_two_free_atoms": 1.25}}, "where_the_energy_is_at_the_end_eV": {"the_motion_of_all_that_left": 4.47, "the_motion_of_all_that_stayed": 0.22, "potential_energy": 0.25, "taken_up_by_friction": 0.04, "lost_in_changes_of_electronic_state": 0.0, "lost_by_the_total's_error": 0.0}, "some_steps": {"columns": ["fs", "the projectile's depth, Å", "its kinetic energy, eV", "its nearest atom, Å", "the slab's kinetic energy, eV", "the potential energy, eV"], "rows": [[0.3, -2.46, 5.05, "N 2.97", 0.0, -0.05], [2.3, -1.83, 5.1, "Si 2.44", 0.0, -0.11], [4.3, -1.2, 5.18, "Si 1.81", 0.0, -0.19], [6.4, -0.58, 3.09, "Si 1.19", 0.02, 1.87], [7.6, -0.4, 0.08, "Si 1.02", 0.12, 4.85], [10.1, -0.88, 4.51, "Si 1.55", 0.48, 0.0], [12.2, -1.49, 4.6, "Si 2.21", 0.41, -0.01], [14.3, -2.1, 4.54, "Si 2.87", 0.31, 0.15], [56.2, null, null, null, 0.18, 0.32]]}}, "the_hardest_collision": {"about": "The step with the greatest force on the projectile, before anything had left. Its potential energy counts from the slab at rest and the projectile far away, and is a single point in each method on r²SCAN's structures.", "fs": 7.6, "depth_Å": -0.4, "nearest_atom": "Si", "distance_Å": 1.02, "r²SCAN_force_eV_per_Å": 25.5, "the_projectile's_kinetic_energy_eV": 0.08, "potential_energy_eV": {"r²SCAN": 4.85, "r²SCAN+rVV10": 4.83, "PBEsol": 4.8, "RPBE": 5.04, "HSE06": 5.11}, "the_methods'_spread": "0.31 eV, which is 6% of the impact's energy"}, "tests": [{"test": "The whole impact again in PBEsol, on the slab relaxed in that at the same lattice", "outcome": "The H is reflected, and keeps 4.49 eV (89.7% of its energy). Nothing else leaves within 77 fs. No bond is left broken or new.", "the_projectile's_greatest_depth_Å": -0.39, "the_fastest_recoil_eV": 0.41}, {"test": "The whole impact again in RPBE, on the slab relaxed in that at the same lattice", "outcome": "The H is reflected, and keeps 4.50 eV (90.1% of its energy). Nothing else leaves within 76 fs. No bond is left broken or new.", "the_projectile's_greatest_depth_Å": -0.36, "the_fastest_recoil_eV": 0.38}], "starting_structure": {"about": "36 atoms at and beneath the first contact, relaxed in r²SCAN. All places are in Cartesian Å, with x and y from the aim, and z from the host's top. The line of flight crosses x = y = 0 at z = -0.61.", "cell": [[-6.579, 11.395, 0.0], [-13.158, 0.0, 0.0], [0.0, 0.0, 21.5]], "r²SCAN_gap_on_these_k-points_eV": 3.24, "atoms": ["N -1.66 -0.15 0.00", "N 1.42 1.08 -0.46", "N -2.75 2.45 -0.53", "N 3.83 -1.34 -0.53", "Si -0.09 -0.03 -0.61", "Si -2.83 0.76 -0.66", "Si 3.75 -3.03 -0.66", "N 1.02 -1.37 -0.78", "Si 2.49 -0.23 -0.90", "N -0.08 3.37 -1.71", "N -0.08 -4.23 -1.71", "Si 0.83 -2.71 -1.86", "Si 0.83 4.89 -1.86", "N -4.08 0.49 -1.88", "N 2.50 -3.31 -1.88", "N 2.50 4.29 -1.88", "Si -1.80 3.04 -1.93", "Si 4.78 -0.76 -1.93", "Si -1.80 -4.55 -1.93", "Si 0.87 1.90 -1.94", "N 3.69 0.58 -1.99", "N -2.89 -3.22 -1.99", "N -0.31 0.67 -2.19", "N 0.24 -1.99 -3.36", "Si -3.06 -2.25 -3.39", "N 1.83 1.86 -3.40", "Si 3.52 1.55 -3.39", "N -2.30 2.14 -3.40", "N -2.26 -0.73 -3.42", "Si -0.58 -0.43 -3.44", "Si -3.27 0.68 -3.44", "N -0.09 0.39 -4.86", "Si 0.93 1.79 -4.86", "Si 0.56 -2.84 -4.86", "N -0.11 3.16 -4.86", "Si -1.82 2.95 -4.86"]}, "run_times": ["r²SCAN relaxation in VASP (123 atoms): 603 s on 32 vCPUs (Intel Xeon).", "single points of a free atom or molecule in VASP, in several spin states (r²SCAN) (1 atoms): 30 s on 16 vCPUs (AMD EPYC).", "a leg of a r²SCAN trajectory in VASP (124 atoms): 4,786 s on 32 vCPUs (Intel Xeon).", "single points in VASP (r²SCAN, r²SCAN+rVV10, PBEsol, RPBE), 2 runs (123 to 124 atoms): 238 to 284 s each on 32 vCPUs (AMD EPYC).", "single points of a free atom or molecule in VASP, in several spin states (r²SCAN, r²SCAN+rVV10, PBEsol, RPBE) (1 atoms): 65 s on 16 vCPUs (AMD EPYC).", "r²SCAN single point in VASP, with Bader's charges by critic2 (123 atoms): 191 s on 32 vCPUs (Intel Xeon).", "PBEsol relaxation in VASP (123 atoms): 2,386 s on 32 vCPUs (AMD EPYC).", "single points of a free atom or molecule in VASP, in several spin states (PBEsol) (1 atoms): 28 s on 16 vCPUs (AMD EPYC).", "a leg of a PBEsol trajectory in VASP (124 atoms): 2,778 s on 32 vCPUs (Intel Xeon).", "RPBE relaxation in VASP (123 atoms): 373 s on 32 vCPUs (Intel Xeon).", "single points of a free atom or molecule in VASP, in several spin states (RPBE) (1 atoms): 24 s on 16 vCPUs (AMD EPYC).", "a leg of a RPBE trajectory in VASP (124 atoms): 3,154 s on 32 vCPUs (AMD EPYC).", "single points in VASP (r²SCAN, HSE06), 2 runs (123 to 124 atoms): 520 to 1,031 s each on 32 vCPUs (AMD EPYC, Intel Xeon).", "single points of a free atom or molecule in VASP, in several spin states (r²SCAN, HSE06) (1 atoms): 119 s on 16 vCPUs (AMD EPYC)."]}